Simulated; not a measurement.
{"material": "P6₃/mmc MoTe₂(0001) on R-3m KErS₂(0001)", "family": "junctions of semiconductors and insulators", "design": {"substrate": "KErS2", "film": "MoTe2", "fit": 1}, "method": "One abrupt interface between two stoichiometric slabs in vacuum, at 0 K, with the film strained to the substrate. Indices are on the axes of each space group's standard setting. Each crystal was relaxed beforehand in r²SCAN+rVV10 in VASP. The learned potential PET-MAD ranked its faces and endings, and with D3 chose the arrangement, and but for magnetic metals and some other magnets set the film's thinning and inner displacements and each slab's far face, which DFT holds as they are. r²SCAN+rVV10 in our DFT code (PAW, 480 eV, dipole correction) relaxed up to 6 Å on each side of the interface, and the same atoms of each slab alone, for up to three pairs of endings. The values are those of the pair with the highest work of separation less the cost of its two cuts, which is the potential's less what the bare slabs gain in DFT. Band edges are those of the unstrained bulk crystals in HSE06, plus any spin–orbit shift from r²SCAN in VASP, lined up by the atoms' potentials in each slab's middle, and followed to the interface along any field there.", "check_against_measurements": {"summary": "The valence offsets were compared with published measurements on 103 pairs, whatever face was measured, and the conduction offsets on 40, many of them derived from measured gaps. They were 0.91 and 0.93 eV off (root mean square). Half of the valence offsets were within 0.38 eV, but 19 missed by over 1 eV, and the worst by 3.9 eV. Sorted afterwards, those with a face that is said to be made neutral by a partly filled plane, or with a warning of a field, did no better than predicting no change, and those with a gap of over 6 eV were about 1.2 eV off. The work and the dipole are unchecked. About a fifth of the library was added after this comparison: most of its magnets, ordered alloys and semimetals, every crystal of over 24 atoms, and those with Pr, Nd or a noble gas.", "properties": {"valence offset": {"bar": "missed, with a mean error in a change of 0.92 eV, against a bar of 0.35 and 1.76 for predicting no change", "least_change_taken_as_resolved": "0.95 eV"}, "conduction offset": {"bar": "missed, with a mean error in a change of 0.70 eV, against a bar of 0.35 and 1.42 for predicting no change", "least_change_taken_as_resolved": "0.95 eV"}}}, "known_limit": "Where our DFT code holds a lanthanide's 4f shell in the core, it uses pslibrary's PAW files with an added f projector. That projector was set by agreement with VASP, so a repeat in VASP isn't wholly independent.", "warnings": ["The 4f electrons of Er are held in the core, as for a trivalent atom, by pslibrary's PAW files with an added f projector that was set by agreement with VASP.", "Nothing tests how far the two crystals would react in time, or whether this interface could be grown. Other faces, endings or oxygen contents can give very different values."], "caution": "Some of these results are doubtful; see the notes after them.", "substrate": {"formula": "KErS2", "space_group": "R-3m", "lattice_lengths_A": [3.98, 3.98, 21.797], "face": "(0001)", "cells_in_the_ending": 2, "outer_planes_before_relaxing": "K, S₂ at 2.2 Å", "on_the_relaxed_bare_face": "each element's outermost atom lies at a depth of 0.0 Å for K, 1.8 Å for S and 3.3 Å for Er", "hse06_gap_eV": 3.2, "r2scan_rvv10_gap_without_spin_orbit_coupling_eV": 2.67, "spin_orbit_coupling_included": true, "bare_ionisation_energy_eV": 2.26, "bare_electron_affinity_eV": -0.94}, "film": {"formula": "MoTe2", "space_group": "P6_3/mmc", "lattice_lengths_A": [3.546, 3.546, 14.239], "face": "(0001)", "cells_in_the_ending": 1, "outer_planes_before_relaxing": "Te, Mo at 1.8 Å", "on_the_relaxed_bare_face": "each element's outermost atom lies at a depth of 0.0 Å for Te and 1.8 Å for Mo", "note": "The lattice lengths are the unstrained crystal's, and the bare levels the strained film's.", "hse06_gap_eV": 1.21, "r2scan_rvv10_gap_without_spin_orbit_coupling_eV": 0.9, "spin_orbit_coupling_included": true, "bare_ionisation_energy_eV": 5.03, "bare_electron_affinity_eV": 3.82}, "fit": "8 cells of MoTe₂(0001) on 6 of KErS₂(0001), with [11-20] along [1-100], in 82.3 Å² and 168 atoms; the film is strained by −2.8% and −2.8% in the plane and +2.3% along its normal", "values": {"valence_offset_eV": -0.62, "conduction_offset_eV": -2.61, "work_of_separation_J_per_m2": 0.24, "shortest_distance_across_A": 3.47, "interface_dipole_eV": 2.15, "alignment": "staggered (type II), with the lower conduction edge in MoTe₂ and the higher valence edge in KErS₂"}, "standard_errors": {}, "definitions": {"valence_offset_eV": "The film's valence edge less the substrate's.", "conduction_offset_eV": "The film's conduction edge less the substrate's.", "work_of_separation_J_per_m2": "The energy to part the interface into two relaxed slabs, with the film still strained.", "shortest_distance_across_A": "The shortest distance between an atom of the substrate and one of the film.", "interface_dipole_eV": "How far joining raises the film's levels against the substrate's, from where a common vacuum level puts them."}, "search": ["the learned potential PET-MAD, with D3's dispersion, relaxed 32 placings, and has a work of separation of 0.40 J/m² for this one", "KErS₂(0001) is made neutral by a partly filled outer plane, and ends, before relaxing and in 2 cells of its face, in K, S₂ at 2.2 Å", "MoTe₂ ends, before relaxing and in one cell of its face, in Te, Mo at 1.8 Å", "the potential has no spin, and was given Y in place of Er"], "other_endings": [], "bonding": "shortest distance across 3.47 Å (Te–K, the film's atom first); contacts within 1.17 times their covalent radii and 0.7 Å of both atoms' shortest: Te–K 7.3 per nm² at 3.47–3.92 Å", "structure": {"cell_A": [[-5.969, -3.446, 0.0], [5.969, -10.339, 0.0], [0.0, 0.0, 64.0]], "symbols": "K S S Er Er S S K K S S Er Er S S K K S S Er Er S S K K S S Er Er S S K K S S Er Er S S K K S S Er Er S S K K S S Er Er S S K K S S Er Er S S K K S S Er Er S S K Te Mo Te Te Mo Te Te Mo Te Te Mo Te Te Mo Te Te Mo Te Te Mo Te Te Mo Te Te Mo Te Te Mo Te Te Mo Te Te Mo Te Te Mo Te Te Mo Te Te Mo Te Te Mo Te Te Mo Te Te Mo Te Te Mo Te Te Mo Te Te Mo Te Te Mo Te Te Mo Te Te Mo Te Te Mo Te Te Mo Te Te Mo Te Te Mo Te Te Mo Te Te Mo Te Te Mo Te Te Mo Te", "substrate_atoms": 72, "positions_from_the_learned_potential_A": [[-0.02, -6.91, 7.13], [-1.99, -8.04, 9.02], [1.99, -8.04, 8.99], [2.0, -5.74, 10.49], [-0.02, -9.2, 10.53], [0.01, -6.88, 12.02], [3.97, -6.9, 12.02], [1.99, -8.04, 14.15], [-1.99, -8.04, 14.15], [0.0, -9.19, 16.32], [1.99, -5.74, 16.32], [-1.99, -10.34, 17.79], [0.0, -6.89, 17.79], [1.99, -8.04, 19.25], [-1.99, -8.04, 19.25], [1.99, -5.74, 21.42], [0.0, -9.19, 21.42], [-0.01, -6.89, 23.5], [-1.97, -10.33, 23.49], [-2.01, -8.05, 25.06], [2.01, -8.03, 25.02], [2.0, -5.74, 26.49], [0.0, -9.18, 26.52], [0.09, -6.88, 28.44], [-2.01, -3.46, 7.13], [-3.98, -4.59, 9.02], [-0.0, -4.6, 8.99], [0.01, -2.29, 10.49], [-2.01, -5.75, 10.53], [-1.98, -3.44, 12.02], [1.98, -3.45, 12.02], [0.0, -4.6, 14.15], [-3.98, -4.6, 14.15], [-1.99, -5.74, 16.32], [0.0, -2.3, 16.32], [-3.98, -6.89, 17.79], [-1.99, -3.45, 17.79], [0.0, -4.6, 19.25], [-3.98, -4.6, 19.25], [0.0, -2.3, 21.42], [-1.99, -5.74, 21.42], [-2.01, -3.46, 23.52], [-3.97, -6.88, 23.51], [-4.01, -4.61, 25.09], [0.01, -4.59, 25.04], [-0.02, -2.31, 26.53], [-1.98, -5.76, 26.53], [-2.08, -3.51, 28.45], [1.97, -10.35, 7.13], [0.0, -11.49, 9.02], [3.98, -11.49, 8.99], [3.99, -9.18, 10.49], [1.97, -12.65, 10.53], [2.0, -10.33, 12.02], [5.96, -10.35, 12.02], [3.98, -11.49, 14.15], [0.0, -11.49, 14.15], [1.99, -12.64, 16.32], [3.98, -9.19, 16.32], [0.0, -13.79, 17.79], [1.99, -10.34, 17.79], [3.98, -11.49, 19.25], [0.0, -11.49, 19.25], [3.98, -9.19, 21.42], [1.99, -12.64, 21.42], [1.98, -10.35, 23.5], [-5.96, -3.45, 23.51], [-0.02, -11.5, 25.07], [-1.98, -1.15, 25.04], [3.98, -9.18, 26.5], [1.98, -12.62, 26.54], [2.02, -10.25, 28.44], [-2.03, -4.59, 56.87], [-1.04, -2.86, 55.04], [-2.03, -4.59, 53.21], [-1.04, -2.86, 49.68], [-2.04, -4.58, 47.84], [-1.04, -2.86, 46.01], [-2.04, -4.58, 42.39], [-1.04, -2.86, 40.56], [-2.03, -4.58, 38.73], [-1.03, -2.85, 35.2], [-2.05, -4.57, 33.38], [-1.01, -2.84, 31.59], [3.94, -11.48, 56.87], [4.93, -9.76, 55.04], [3.94, -11.48, 53.21], [4.93, -9.75, 49.68], [3.93, -11.47, 47.84], [4.93, -9.75, 46.01], [3.93, -11.47, 42.39], [4.93, -9.75, 40.56], [3.94, -11.47, 38.73], [4.92, -9.74, 35.21], [3.95, -11.45, 33.38], [4.93, -9.75, 31.52], [0.95, -2.86, 56.87], [-4.02, -4.59, 55.04], [0.95, -2.87, 53.21], [-4.03, -4.58, 49.68], [0.95, -2.86, 47.84], [-4.03, -4.58, 46.01], [0.95, -2.86, 42.39], [-4.03, -4.58, 40.56], [0.95, -2.86, 38.73], [-4.03, -4.58, 35.22], [0.98, -2.87, 33.38], [-4.03, -4.58, 31.55], [0.95, -13.2, 56.87], [1.95, -11.48, 55.04], [0.95, -13.2, 53.21], [1.94, -11.47, 49.68], [0.95, -13.2, 47.84], [1.94, -11.47, 46.01], [0.95, -13.2, 42.39], [1.94, -11.48, 40.56], [0.95, -13.2, 38.73], [1.94, -11.48, 35.19], [0.93, -13.21, 33.38], [1.95, -11.51, 31.58], [0.95, -9.76, 56.87], [1.95, -8.03, 55.04], [0.95, -9.76, 53.21], [1.94, -8.03, 49.68], [0.95, -9.75, 47.84], [1.94, -8.03, 46.01], [0.95, -9.75, 42.39], [1.94, -8.03, 40.56], [0.95, -9.75, 38.73], [1.95, -8.03, 35.17], [0.94, -9.76, 33.36], [1.95, -8.03, 31.54], [0.95, -6.31, 56.87], [1.95, -4.59, 55.04], [0.95, -6.31, 53.21], [1.94, -4.58, 49.68], [0.95, -6.3, 47.84], [1.94, -4.58, 46.01], [0.95, -6.3, 42.39], [1.94, -4.58, 40.56], [0.95, -6.3, 38.73], [1.95, -4.59, 35.21], [0.96, -6.29, 33.35], [1.95, -4.58, 31.51], [3.94, -8.03, 56.87], [-1.04, -9.76, 55.04], [3.94, -8.03, 53.21], [-1.04, -9.75, 49.68], [3.93, -8.03, 47.84], [-1.04, -9.75, 46.01], [3.93, -8.03, 42.39], [-1.04, -9.75, 40.56], [3.94, -8.03, 38.73], [-1.04, -9.75, 35.19], [3.95, -8.03, 33.35], [-1.04, -9.75, 31.51], [-2.03, -8.03, 56.87], [-1.04, -6.31, 55.04], [-2.03, -8.03, 53.21], [-1.04, -6.3, 49.68], [-2.04, -8.03, 47.84], [-1.04, -6.3, 46.01], [-2.04, -8.03, 42.39], [-1.04, -6.31, 40.56], [-2.03, -8.03, 38.73], [-1.04, -6.31, 35.18], [-2.05, -8.05, 33.35], [-1.06, -6.29, 31.57]], "relaxed_positions_A": [[-0.02, -6.91, 7.13], [-1.99, -8.04, 9.02], [1.99, -8.04, 8.99], [2.0, -5.74, 10.49], [-0.02, -9.2, 10.53], [0.01, -6.88, 12.02], [3.97, -6.9, 12.02], [1.99, -8.04, 14.15], [-1.99, -8.04, 14.15], [0.0, -9.19, 16.32], [1.99, -5.74, 16.32], [-1.99, -10.34, 17.79], [0.0, -6.89, 17.79], [1.99, -8.04, 19.25], [-1.99, -8.04, 19.25], [1.99, -5.74, 21.42], [0.0, -9.19, 21.42], [-0.01, -6.89, 23.56], [-1.98, -10.33, 23.55], [-2.0, -8.05, 25.05], [2.01, -8.03, 25.01], [2.0, -5.74, 26.48], [0.0, -9.19, 26.48], [0.07, -6.9, 28.37], [-2.01, -3.46, 7.13], [-3.98, -4.59, 9.02], [-0.0, -4.6, 8.99], [0.01, -2.29, 10.49], [-2.01, -5.75, 10.53], [-1.98, -3.44, 12.02], [1.98, -3.45, 12.02], [0.0, -4.6, 14.15], [-3.98, -4.6, 14.15], [-1.99, -5.74, 16.32], [0.0, -2.3, 16.32], [-3.98, -6.89, 17.79], [-1.99, -3.45, 17.79], [0.0, -4.6, 19.25], [-3.98, -4.6, 19.25], [0.0, -2.3, 21.42], [-1.99, -5.74, 21.42], [-2.01, -3.45, 23.58], [-3.98, -6.88, 23.57], [-4.01, -4.61, 25.07], [0.02, -4.58, 25.04], [-0.01, -2.31, 26.51], [-1.98, -5.76, 26.5], [-2.06, -3.5, 28.38], [1.97, -10.35, 7.13], [0.0, -11.49, 9.02], [3.98, -11.49, 8.99], [3.99, -9.18, 10.49], [1.97, -12.65, 10.53], [2.0, -10.33, 12.02], [5.96, -10.35, 12.02], [3.98, -11.49, 14.15], [0.0, -11.49, 14.15], [1.99, -12.64, 16.32], [3.98, -9.19, 16.32], [0.0, -13.79, 17.79], [1.99, -10.34, 17.79], [3.98, -11.49, 19.25], [0.0, -11.49, 19.25], [3.98, -9.19, 21.42], [1.99, -12.64, 21.42], [1.99, -10.35, 23.56], [-5.96, -3.45, 23.57], [-0.02, -11.5, 25.05], [-1.97, -1.14, 25.04], [3.98, -9.18, 26.48], [1.98, -12.62, 26.5], [2.01, -10.28, 28.37], [-2.03, -4.59, 56.92], [-1.04, -2.87, 55.09], [-2.03, -4.59, 53.26], [-1.04, -2.86, 49.73], [-2.03, -4.58, 47.9], [-1.04, -2.86, 46.07], [-2.03, -4.58, 42.45], [-1.04, -2.86, 40.61], [-2.03, -4.58, 38.78], [-1.03, -2.85, 35.25], [-2.05, -4.57, 33.43], [-1.02, -2.85, 31.63], [3.94, -11.48, 56.92], [4.93, -9.76, 55.09], [3.94, -11.48, 53.26], [4.93, -9.75, 49.73], [3.94, -11.48, 47.9], [4.93, -9.75, 46.07], [3.94, -11.48, 42.45], [4.93, -9.76, 40.61], [3.94, -11.48, 38.78], [4.92, -9.74, 35.26], [3.95, -11.45, 33.43], [4.93, -9.76, 31.56], [0.96, -2.87, 56.92], [-4.02, -4.59, 55.09], [0.96, -2.87, 53.26], [-4.02, -4.58, 49.73], [0.95, -2.86, 47.9], [-4.02, -4.58, 46.07], [0.95, -2.86, 42.45], [-4.02, -4.59, 40.61], [0.95, -2.86, 38.78], [-4.03, -4.58, 35.27], [0.98, -2.87, 33.42], [-4.03, -4.58, 31.58], [0.96, -13.21, 56.92], [1.95, -11.48, 55.09], [0.96, -13.21, 53.26], [1.95, -11.48, 49.73], [0.95, -13.2, 47.9], [1.95, -11.48, 46.07], [0.95, -13.2, 42.45], [1.95, -11.48, 40.61], [0.95, -13.2, 38.78], [1.94, -11.48, 35.24], [0.93, -13.22, 33.42], [1.95, -11.5, 31.62], [0.96, -9.76, 56.92], [1.95, -8.04, 55.09], [0.96, -9.76, 53.26], [1.95, -8.03, 49.73], [0.95, -9.75, 47.9], [1.95, -8.03, 46.07], [0.95, -9.75, 42.45], [1.95, -8.03, 40.61], [0.95, -9.75, 38.78], [1.95, -8.03, 35.23], [0.93, -9.75, 33.41], [1.95, -8.03, 31.58], [0.96, -6.31, 56.92], [1.95, -4.59, 55.09], [0.96, -6.32, 53.26], [1.95, -4.58, 49.73], [0.95, -6.31, 47.9], [1.95, -4.58, 46.07], [0.95, -6.31, 42.45], [1.95, -4.59, 40.61], [0.95, -6.31, 38.78], [1.95, -4.59, 35.26], [0.96, -6.29, 33.4], [1.94, -4.58, 31.55], [3.94, -8.04, 56.92], [-1.04, -9.76, 55.09], [3.94, -8.04, 53.26], [-1.04, -9.75, 49.73], [3.94, -8.03, 47.9], [-1.04, -9.75, 46.07], [3.94, -8.03, 42.45], [-1.04, -9.76, 40.61], [3.94, -8.03, 38.78], [-1.04, -9.75, 35.24], [3.95, -8.03, 33.4], [-1.04, -9.75, 31.55], [-2.03, -8.04, 56.92], [-1.04, -6.31, 55.09], [-2.03, -8.04, 53.26], [-1.04, -6.31, 49.73], [-2.03, -8.03, 47.9], [-1.04, -6.31, 46.07], [-2.03, -8.03, 42.45], [-1.04, -6.31, 40.61], [-2.03, -8.03, 38.78], [-1.04, -6.31, 35.23], [-2.05, -8.05, 33.4], [-1.06, -6.29, 31.62]], "largest_force_eV_per_A": 0.021}, "notes_on_the_results": {"warnings": ["KErS₂'s bare levels, and so the dipole, are those of its partly filled plane, and may be far from a real surface's. So may the line-up, where the crystals hardly bond."]}, "run_times": ["structure search with the learned potential PET-MAD and D3 (168 atoms): 130 s on 16 vCPUs (AMD EPYC).", "r²SCAN+rVV10 potentials and edges of a bulk crystal in our DFT code, 2 runs (4 to 6 atoms): 4 s each on 16 vCPUs (AMD EPYC).", "HSE06 band edges of a bulk crystal in our DFT code (4 atoms): 20 s on 16 vCPUs (AMD EPYC).", "HSE06 band edges of a bulk crystal in our DFT code (6 atoms): 31 s on 16 vCPUs (Intel Xeon).", "r²SCAN+rVV10 relaxation of a slab in our DFT code, 3 runs (72 to 168 atoms): 94 to 1,161 s each on 16 vCPUs (AMD EPYC, Intel Xeon).", "r²SCAN+rVV10 single point of a slab in our DFT code, 3 runs (72 to 168 atoms): 55 to 1,106 s each on 16 vCPUs (Intel Xeon)."]}